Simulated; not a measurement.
{"material": "Pm-3m Pd₃Sn(110) on F-43m CdS(110)", "family": "metals on semiconductors and insulators", "design": {"substrate": "CdS F-43m", "film": "Pd3Sn", "fit": 1}, "method": "One abrupt interface between two stoichiometric slabs in vacuum, at 0 K, with the film strained to the substrate. Indices are on the axes of each space group's standard setting. Each crystal was relaxed beforehand in r²SCAN+rVV10 in VASP. The learned potential PET-MAD ranked its faces and endings, and with D3 chose the arrangement, and but for magnetic metals and some other magnets set the film's thinning and inner displacements and each slab's far face, which DFT holds as they are. r²SCAN+rVV10 in our DFT code (PAW, 480 eV, dipole correction) relaxed up to 6 Å on each side of the interface, and the same atoms of each slab alone, for up to three pairs of endings. The values are those of the pair with the highest work of separation less the cost of its two cuts, which is the potential's less what the bare slabs gain in DFT. Band edges are those of the unstrained bulk crystals in HSE06, plus any spin–orbit shift from r²SCAN in VASP, lined up by the atoms' potentials in each slab's middle, and followed to the interface along any field there.", "check_against_measurements": {"summary": "The barriers were compared with published measurements on 249 pairs, whatever face was measured and with a pair's two barriers related by its measured gap, and were 0.45 eV off for electrons and 0.53 for holes (root mean square), with the largest misses on wide gaps. Their differences between two substrates under one metal beat predicting none, though for electrons only narrowly without the gaps of over 5 eV, but those between two metals on one substrate didn't: they were 0.44 eV off against 0.38, though 70% of those measured at 0.2 eV or more had the right sign. The works were compared with those of 62 pairs, mostly from liquid drops on ceramics or glass and then raised by 28% (the median by which the solid metals' calculated surface energies exceed their liquids' measured surface tensions), and were 0.76 J/m² too high on average, most of all on nitrides, SiC and diamond, and their differences were worse than predicting none (1.04 against 0.54 J/m²). The dipole is unchecked. Where two metals' barriers were calculated to differ by 0.65 eV or more, the measured difference was typically a third of that, so a ranking of metals is the calculation's, and may not hold in real contacts. The 25 electron barriers that were calculated at 0.6 eV or less, with 1.5 eV or more for holes, were 0.5 eV too low on average. About a fifth of the library was added after this comparison: most of its magnets, ordered alloys and semimetals, every crystal of over 24 atoms, and those with Pr, Nd or a noble gas. Eleven electron barriers with those metals, seven of them Cr's, were then 0.77 eV off, or 0.43 without Cr on BN, which was 2.2 eV too low. Three more were stopped unfinished.", "properties": {"electron barrier": {"bar": "missed, with an error in a change of substrate of 0.63 eV, against a bar of 0.40 and 1.31 for predicting no change", "least_change_taken_as_resolved": "0.65 eV"}, "hole barrier": {"bar": "missed, with an error in a change of substrate of 0.80 eV, against a bar of 0.40 and 1.71 for predicting no change", "least_change_taken_as_resolved": "0.8 eV"}}, "failed": {"a barrier's change between two metals on one substrate": "an error of 0.44 eV, against a bar of 0.40 and 0.38 for predicting no change", "work of separation": "an error in a change of 1.04 J/m², against a bar of 0.45 and 0.54 for predicting no change"}}, "known_limit": "Against measurements of liquid metals on crystals with a gap, this method's works of separation did worse than predicting no change. They are those of ideal, clean faces, and can be many times the measured ones, above all on diamond, SiC and nitrides. Our DFT code often warns that a k-mesh, which is shifted off Γ, lacks the crystal's symmetry. For 107 bulk crystals with that warning, the HSE06 gaps were within 0.1 eV of VASP's. Its effect on the slabs is untested.", "warnings": ["Nothing tests how far the two crystals would react in time, or whether this interface could be grown. Other faces, endings or oxygen contents can give very different values."], "caution": "Some of these results are doubtful; see the notes after them.", "substrate": {"formula": "CdS", "space_group": "F-43m", "lattice_lengths_A": [5.862, 5.862, 5.862], "face": "(110)", "cells_in_the_ending": 1, "outer_planes_before_relaxing": "CdS, CdS at 2.1 Å", "on_the_relaxed_bare_face": "each element's outermost atom lies at a depth of 0.0 Å for S and 0.7 Å for Cd", "hse06_gap_eV": 2.11, "r2scan_rvv10_gap_without_spin_orbit_coupling_eV": 1.5, "spin_orbit_coupling_included": true, "bare_ionisation_energy_eV": 6.69, "bare_electron_affinity_eV": 4.58}, "film": {"formula": "Pd3Sn", "space_group": "Pm-3m", "lattice_lengths_A": [3.993, 3.993, 3.993], "face": "(110)", "cells_in_the_ending": 1, "outer_planes_before_relaxing": "Pd₂, PdSn at 1.4 Å, Pd₂ at 2.8 Å", "on_the_relaxed_bare_face": "each element's outermost atom lies at a depth of 0.0 Å for Pd and 1.1 Å for Sn", "note": "The lattice lengths are the unstrained crystal's, and the bare levels the strained film's.", "bare_work_function_eV": 4.37}, "fit": "1 cell of Pd₃Sn(110) on 1 of CdS(110), with [001] along [1-10], in 24.3 Å² and 42 atoms; the film is strained by +3.8% and +3.8% in the plane and −2.5% along its normal", "values": {"electron_barrier_eV": 0.15, "hole_barrier_eV": 1.96, "work_of_separation_J_per_m2": 1.5, "shortest_distance_across_A": 2.36, "interface_dipole_eV": -0.36}, "standard_errors": {"electron_barrier_eV": 0.2, "hole_barrier_eV": 0.2, "interface_dipole_eV": 0.2}, "definitions": {"electron_barrier_eV": "The substrate's conduction edge less the Fermi level.", "hole_barrier_eV": "The Fermi level less the substrate's valence edge.", "work_of_separation_J_per_m2": "The energy to part the interface into two relaxed slabs, with the film still strained.", "shortest_distance_across_A": "The shortest distance between an atom of the substrate and one of the film.", "interface_dipole_eV": "How far joining raises the film's levels against the substrate's, from where a common vacuum level puts them.", "standard_errors": "Rough allowances for tied endings, a field in a slab, charge in r²SCAN's bands or a semimetal's gap on the k-mesh. They aren't statistical, and leave out the method's own error."}, "search": ["the learned potential PET-MAD, with D3's dispersion, relaxed 32 placings of 3 pairs of endings, and has a work of separation of 1.66 J/m² for this one", "CdS ends, before relaxing and in one cell of its face, in CdS, CdS at 2.1 Å", "Pd₃Sn ends, before relaxing and in one cell of its face, in Pd₂, PdSn at 1.4 Å, Pd₂ at 2.8 Å"], "other_endings": ["in the same DFT with Pd₃Sn ending in Pd, PdSn at 1.4 Å, Pd₂ at 2.8 Å (the cut goes through a plane of Pd₂, and leaves it partly filled, with Pd), which ranks 0.17 J/m² behind: electron barrier 0.45 eV, hole barrier 1.66 eV, dipole −0.63 eV and work of separation 1.49 J/m², with a bare work function of 4.40 eV for Pd₃Sn and Pd–S nearest across (its joined cell's furthest atom, of Cd, moved 0.80 Å)", "in the same DFT with Pd₃Sn ending in PdSn, Pd₂ at 1.4 Å, PdSn at 2.8 Å, which ranks 0.29 J/m² behind: electron barrier 0.65 eV, hole barrier 1.46 eV, dipole −0.57 eV and work of separation 1.21 J/m², with a bare work function of 4.66 eV for Pd₃Sn and Sn–S nearest across (its joined cell's furthest atom, of S, moved 0.30 Å)"], "bonding": "shortest distance across 2.36 Å (Pd–S, the film's atom first); contacts within 1.17 times their covalent radii and 0.7 Å of both atoms' shortest: Pd–S 8.2 per nm² at 2.36–2.43 Å, Pd–Cd 8.2 per nm² at 2.75 Å", "structure": {"cell_A": [[4.145, 0.0, 0.0], [0.0, 5.862, 0.0], [0.0, 0.0, 48.0]], "symbols": "Cd S Cd S Cd S Cd S Cd S Cd S Cd S Cd S Cd S Cd S Cd S Pd Sn Pd Pd Pd Sn Pd Pd Pd Sn Pd Pd Pd Sn Pd Pd Pd Sn Pd Pd", "substrate_atoms": 22, "positions_from_the_learned_potential_A": [[0.01, 0.44, 7.24], [2.08, 1.59, 6.59], [2.08, 2.96, 8.68], [0.01, 4.42, 8.85], [0.0, 0.05, 10.92], [2.08, 1.51, 10.82], [2.07, 2.93, 12.93], [0.0, 4.4, 12.93], [0.0, 0.0, 15.0], [2.07, 1.47, 15.0], [2.07, 2.93, 17.07], [0.0, 4.4, 17.07], [0.0, 0.0, 19.15], [2.07, 1.47, 19.15], [2.07, 2.93, 21.22], [0.0, 4.4, 21.22], [4.14, 0.0, 23.27], [2.06, 1.46, 23.28], [2.06, 2.98, 25.29], [4.13, 4.41, 25.36], [4.13, 5.81, 27.44], [2.06, 1.54, 27.39], [4.12, 1.45, 41.3], [4.12, 4.38, 41.41], [2.05, 2.96, 40.23], [2.05, 5.79, 40.23], [4.12, 4.37, 38.74], [4.12, 1.44, 38.71], [2.05, 5.84, 37.44], [2.05, 2.9, 37.44], [4.12, 1.44, 36.04], [4.12, 4.37, 36.04], [2.05, 2.9, 34.66], [2.05, 5.83, 34.66], [4.12, 4.38, 33.29], [4.12, 1.44, 33.28], [2.05, 5.83, 31.96], [2.05, 2.95, 31.95], [4.12, 1.46, 30.61], [4.12, 4.35, 30.48], [2.05, 2.96, 29.27], [2.06, 5.85, 29.29]], "relaxed_positions_A": [[0.01, 0.44, 7.24], [2.08, 1.59, 6.59], [2.08, 2.96, 8.68], [0.01, 4.42, 8.85], [0.0, 0.05, 10.92], [2.08, 1.51, 10.82], [2.07, 2.93, 12.93], [0.0, 4.4, 12.93], [0.0, 0.0, 15.0], [2.07, 1.47, 15.0], [2.07, 2.93, 17.07], [0.0, 4.4, 17.07], [0.0, 0.0, 19.15], [2.07, 1.47, 19.15], [2.07, 2.93, 21.22], [0.0, 4.4, 21.22], [4.14, -0.0, 23.29], [2.07, 1.45, 23.27], [2.06, 2.96, 25.29], [4.13, 4.4, 25.36], [4.13, 5.79, 27.48], [2.05, 1.52, 27.39], [4.13, 1.44, 41.31], [4.12, 4.37, 41.42], [2.05, 2.96, 40.24], [2.05, 5.79, 40.24], [4.13, 4.37, 38.75], [4.13, 1.43, 38.72], [2.05, 5.84, 37.45], [2.05, 2.9, 37.45], [4.13, 1.43, 36.05], [4.13, 4.37, 36.05], [2.05, 2.9, 34.67], [2.05, 5.83, 34.67], [4.13, 4.37, 33.3], [4.12, 1.44, 33.32], [2.05, 5.82, 31.95], [2.05, 2.93, 31.95], [4.13, 1.45, 30.63], [4.13, 4.34, 30.53], [2.05, 2.95, 29.27], [2.05, 5.87, 29.29]], "largest_force_eV_per_A": 0.011}, "notes_on_the_results": {"warnings": ["The Fermi level has reached r²SCAN's own conduction band, whose carriers hold it back, so the barriers are less sure. The edges are read just behind the relaxed atoms."]}, "run_times": ["structure search with the learned potential PET-MAD and D3 (42 atoms): 117 s on 16 vCPUs (AMD EPYC).", "r²SCAN+rVV10 potentials and edges of a bulk crystal in our DFT code (2 atoms): 13 s on 16 vCPUs (Intel Xeon).", "HSE06 band edges of a bulk crystal in our DFT code (2 atoms): 7 s on 16 vCPUs (Intel Xeon).", "r²SCAN+rVV10 relaxation of a slab in our DFT code, 7 runs (20 to 42 atoms): 40 to 217 s each on 16 vCPUs (Intel Xeon).", "r²SCAN+rVV10 single point of a slab in our DFT code, 7 runs (20 to 42 atoms): 37 to 138 s each on 16 vCPUs (Intel Xeon)."]}